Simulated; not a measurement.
{"series": "Wet etching by OH⁻, with 3 further water molecules: Si(SiH₃)–H, with H or F on the centre", "what_changes": "the number of F groups on the centre", "about": "These values are gathered from the members' own records, and the series may have further members that aren't given here. A pair of members is compared in the methods that have both. The methods disagree on it if two put it in opposite orders, each by more than any stated margin, and it's otherwise too close to tell if one is within that margin. Signs are counted likewise. A percentage is null where the mean size is within the margin. Agreement between methods doesn't show that they're right.", "quantities": [{"quantity": "the free-energy barrier at 25 °C, in kJ/mol, as the largest rise from the separate reactants, their complex or an intermediate", "methods_and_checks": ["Each cluster is a free molecule, whose name gives the bond that breaks after a dash, or as atoms 1 and 2 of its SMILES, and one step's rate isn't a film's etch rate. The functionals' values are def2-TZVPD single points by PySCF 2.15.1, in SMD water unless another continuum is named, on B3LYP-D4's structures, which a learned potential proposed, and with B3LYP-D4's vibrations. Any CCSD(T) is Psi4 1.11's DLPNO, with MP2's correction to the basis limit and ωB97M-V's solvation. The separate reactants are the cluster alone, and the etchant with its waters, each at 1 mol/L but for water, which is pure. Every method's barrier is along the path whose top is the lowest found by ωB97M-V, though it may start from a minimum beside that path, and every method's highest free energy is on that same path, which needn't be the lowest by the other methods. These calculations missed their check against measurements. ωB97M-V's barriers are 13 kJ/mol (17%) off on average for molecules in water, and order 49 of 53 clearly different pairs rightly, but its differences are about as far off as the measured ones are large. Against films' etch rates it's 27 kJ/mol (30%) off for Si, Ge and their compounds, and 44 (54%) too low for metals' oxides. It orders only 24 of 35 clear pairs of films rightly, and wrongly makes nitride faster than silica in dilute HF, and Ge slower than Si in H₂O₂.", "Water's own path also runs in such a bath, so a barrier above water's doesn't mean that this etchant slows the step."], "members": [{"member": "SiH₂(SiH₃)–H", "note": "Associative.", "ωB97M-V": 64.9, "PBE0-D3(BJ)": 63.3, "r²SCAN-D4": 61.2, "LC-ωPBE-D3(BJ)": 72.2, "CCSD(T)": 73.8, "ωB97M-V in C-PCM": 62.9}, {"member": "SiH(SiH₃)F–H", "note": "Associative. Its record lists a doubt.", "ωB97M-V": 42.2, "PBE0-D3(BJ)": 32.6, "r²SCAN-D4": 30.2, "LC-ωPBE-D3(BJ)": 43.0, "CCSD(T)": 43.9, "ωB97M-V in C-PCM": 45.5}, {"member": "Si(SiH₃)F₂–H", "note": "Associative.", "ωB97M-V": 77.8, "PBE0-D3(BJ)": 62.6, "r²SCAN-D4": 50.2, "LC-ωPBE-D3(BJ)": 79.3, "CCSD(T)": 80.2, "ωB97M-V in C-PCM": 74.2}], "agreement": {"margin": 4.0, "all methods": {"on_each_member's_sign": {"agree": 3, "disagree": 0}, "on_each_pair's_order": {"agree": 2, "disagree": 1}}, "PBE0-D3(BJ) against ωB97M-V": {"on_each_member's_sign": {"agree": 3, "disagree": 0}, "on_each_pair's_order": {"agree": 2, "disagree": 0, "too_close_to_tell": 1}, "mean_difference": -8.8, "mean_absolute_difference_as_percent_of_the_mean_size": 14.3, "mean_absolute_difference_in_changes_between_members_as_percent_of_their_mean_size": 38.2}, "r²SCAN-D4 against ωB97M-V": {"on_each_member's_sign": {"agree": 3, "disagree": 0}, "on_each_pair's_order": {"agree": 2, "disagree": 1}, "mean_difference": -14.4, "mean_absolute_difference_as_percent_of_the_mean_size": 23.4, "mean_absolute_difference_in_changes_between_members_as_percent_of_their_mean_size": 67.1}, "LC-ωPBE-D3(BJ) against ωB97M-V": {"on_each_member's_sign": {"agree": 3, "disagree": 0}, "on_each_pair's_order": {"agree": 3, "disagree": 0}, "mean_difference": 3.2, "mean_absolute_difference_as_percent_of_the_mean_size": 5.2, "mean_absolute_difference_in_changes_between_members_as_percent_of_their_mean_size": 18.3}, "CCSD(T) against ωB97M-V": {"on_each_member's_sign": {"agree": 3, "disagree": 0}, "on_each_pair's_order": {"agree": 3, "disagree": 0}, "mean_difference": 4.33, "mean_absolute_difference_as_percent_of_the_mean_size": 7.0, "mean_absolute_difference_in_changes_between_members_as_percent_of_their_mean_size": 20.2}, "ωB97M-V in C-PCM against ωB97M-V": {"on_each_member's_sign": {"agree": 3, "disagree": 0}, "on_each_pair's_order": {"agree": 3, "disagree": 0}, "mean_difference": -0.767, "mean_absolute_difference_as_percent_of_the_mean_size": 4.8, "mean_absolute_difference_in_changes_between_members_as_percent_of_their_mean_size": 19.4}}}, {"quantity": "the path's highest free energy above the separate reactants at 25 °C, in kJ/mol", "methods_and_checks": ["Each cluster is a free molecule, whose name gives the bond that breaks after a dash, or as atoms 1 and 2 of its SMILES, and one step's rate isn't a film's etch rate. The functionals' values are def2-TZVPD single points by PySCF 2.15.1, in SMD water unless another continuum is named, on B3LYP-D4's structures, which a learned potential proposed, and with B3LYP-D4's vibrations. Any CCSD(T) is Psi4 1.11's DLPNO, with MP2's correction to the basis limit and ωB97M-V's solvation. The separate reactants are the cluster alone, and the etchant with its waters, each at 1 mol/L but for water, which is pure. Every method's barrier is along the path whose top is the lowest found by ωB97M-V, though it may start from a minimum beside that path, and every method's highest free energy is on that same path, which needn't be the lowest by the other methods. These calculations missed their check against measurements. ωB97M-V's barriers are 13 kJ/mol (17%) off on average for molecules in water, and order 49 of 53 clearly different pairs rightly, but its differences are about as far off as the measured ones are large. Against films' etch rates it's 27 kJ/mol (30%) off for Si, Ge and their compounds, and 44 (54%) too low for metals' oxides. It orders only 24 of 35 clear pairs of films rightly, and wrongly makes nitride faster than silica in dilute HF, and Ge slower than Si in H₂O₂.", "Water's own path also runs in such a bath, so a barrier above water's doesn't mean that this etchant slows the step."], "members": [{"member": "SiH₂(SiH₃)–H", "ωB97M-V": 64.9, "PBE0-D3(BJ)": 63.3, "r²SCAN-D4": 61.2, "LC-ωPBE-D3(BJ)": 72.2, "CCSD(T)": 73.8, "ωB97M-V in C-PCM": 62.9}, {"member": "SiH(SiH₃)F–H", "ωB97M-V": 29.1, "PBE0-D3(BJ)": 30.0, "r²SCAN-D4": 28.4, "LC-ωPBE-D3(BJ)": 30.4, "CCSD(T)": 31.6, "ωB97M-V in C-PCM": 33.9}, {"member": "Si(SiH₃)F₂–H", "ωB97M-V": 33.6, "PBE0-D3(BJ)": 36.7, "r²SCAN-D4": 32.3, "LC-ωPBE-D3(BJ)": 36.7, "CCSD(T)": 37.0, "ωB97M-V in C-PCM": 39.2}], "agreement": {"margin": 4.0, "all methods": {"on_each_member's_sign": {"agree": 3, "disagree": 0}, "on_each_pair's_order": {"agree": 2, "disagree": 0, "too_close_to_tell": 1}}, "PBE0-D3(BJ) against ωB97M-V": {"on_each_member's_sign": {"agree": 3, "disagree": 0}, "on_each_pair's_order": {"agree": 3, "disagree": 0}, "mean_difference": 0.8, "mean_absolute_difference_as_percent_of_the_mean_size": 4.4, "mean_absolute_difference_in_changes_between_members_as_percent_of_their_mean_size": 13.1}, "r²SCAN-D4 against ωB97M-V": {"on_each_member's_sign": {"agree": 3, "disagree": 0}, "on_each_pair's_order": {"agree": 2, "disagree": 0, "too_close_to_tell": 1}, "mean_difference": -1.9, "mean_absolute_difference_as_percent_of_the_mean_size": 4.5, "mean_absolute_difference_in_changes_between_members_as_percent_of_their_mean_size": 8.4}, "LC-ωPBE-D3(BJ) against ωB97M-V": {"on_each_member's_sign": {"agree": 3, "disagree": 0}, "on_each_pair's_order": {"agree": 3, "disagree": 0}, "mean_difference": 3.9, "mean_absolute_difference_as_percent_of_the_mean_size": 9.2, "mean_absolute_difference_in_changes_between_members_as_percent_of_their_mean_size": 16.8}, "CCSD(T) against ωB97M-V": {"on_each_member's_sign": {"agree": 3, "disagree": 0}, "on_each_pair's_order": {"agree": 3, "disagree": 0}, "mean_difference": 4.93, "mean_absolute_difference_as_percent_of_the_mean_size": 11.6, "mean_absolute_difference_in_changes_between_members_as_percent_of_their_mean_size": 17.9}, "ωB97M-V in C-PCM against ωB97M-V": {"on_each_member's_sign": {"agree": 3, "disagree": 0}, "on_each_pair's_order": {"agree": 3, "disagree": 0}, "mean_difference": 2.8, "mean_absolute_difference_as_percent_of_the_mean_size": 9.7, "mean_absolute_difference_in_changes_between_members_as_percent_of_their_mean_size": 21.2}}}]}